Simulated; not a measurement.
{"formula": "Y17Mg11Pt8", "space_group": "Pmmm", "property": "Bader charges", "method": {"name": "r²SCAN, with Bader's analysis of the density", "program": "our DFT code", "known_error": "In our tests on over 100 crystals, our DFT code's and VASP's mean charges of an element differed by 0.01 e in the median, and by about 0.3 e at most, in perchlorates, where our DFT code's match a calculation with all the electrons."}, "notes": ["Sites are numbered by element in the order of the structure's list, and are given only where an element's atoms differ by 0.05 e or more.", "A Bader charge is not an oxidation state: in a salt it's usually smaller, and in an alloy it also counts how the atoms share the space.", "Our own script averages the atoms' charges, and gives any maximum of the density on a bond between two like atoms of a non-metal or metalloid to those atoms.", "Electrons between the atoms, as in an electride, count as an atom's unless the density has a maximum there.", "The values leave out spin–orbit coupling."], "values": {"mean_charges_e": {"Y": 1.41, "Mg": -0.15, "Pt": -2.79}, "charges_of_unlike_sites_e": {"Y1": 1.19, "Y2": 1.58, "Y3": 1.61, "Y4": 1.58, "Y5": 1.61, "Y6": 1.26, "Y7": 1.25, "Mg1": 1.07, "Mg2": -0.09, "Mg3": -1.07, "Mg4": -0.06, "Mg5": -0.07, "Pt1": -2.7, "Pt2": -2.87}, "mean_basin_volumes_Å3": {"Y": 19.2, "Mg": 25.0, "Pt": 38.3}}, "structure": {"cell": {"a": 3.735, "b": 11.026, "c": 22.02}, "sites": [["Y", "1a", 0, 0, 0], ["Y", "2o", 0.5, 0.2803, 0], ["Y", "2p", 0.5, 0.2601, 0.5], ["Y", "2s", 0.5, 0, 0.14], ["Y", "2s", 0.5, 0, 0.3705], ["Y", "4v", 0.5, 0.3237, 0.1647], ["Y", "4v", 0.5, 0.3324, 0.3361], ["Mg", "1c", 0, 0, 0.5], ["Mg", "2r", 0, 0.5, 0.0735], ["Mg", "2r", 0, 0.5, 0.2482], ["Mg", "2r", 0, 0.5, 0.4303], ["Mg", "4u", 0, 0.1421, 0.2555], ["Pt", "4u", 0, 0.1922, 0.0955], ["Pt", "4u", 0, 0.195, 0.402]], "relaxed_in": "r²SCAN", "starting_structure": "a guess, made by putting other elements into another crystal's structure, and relaxing or resizing it with learned potentials"}, "ground_state": {"method": "r²SCAN", "program": "our DFT code", "energy_above_hull_meV_per_atom": 6, "magnetic_order": "none"}, "run_times": {"this_property": ["Our DFT code, r²SCAN single point with Bader charges (36 atoms, 112 k-points): 1.8 min on 16 vCPUs (Intel Xeon)."]}}